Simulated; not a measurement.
{"formula": "FrAsP2O8", "space_group": "P-3", "property": "band gap", "method": {"name": "HSE06, without phonons or spin–orbit coupling, but for the values that name the coupling", "program": "dft", "known_error": "In our tests on crystals other than halides to which it gave 4 to 6 eV, HSE06 missed 14 measured band gaps by 0.4 eV on average, nearly always too narrow, and 28 edges of absorption by as much, either way."}, "notes": ["HSE06's band edges were sought on its k-mesh, at points where the ground state's bands lie at or near their edges, and where its own levels pointed to a narrower gap. So a place that symmetry doesn't fix is usually taken from those bands, and is only rough.", "The change that spin–orbit coupling makes to the gap is from HSE06 made self-consistent with it.", "Coordinates of k are in the reciprocal axes of the conventional cell.", "The remaining notes are on the crystal's structure and ground state.", "Nearly all the compounds of Fr from which the hull is built are copies of like elements' compounds, so a missing competing phase is likelier than usual."], "structure": {"cell": {"a": 4.673, "c": 9.487}, "sites": [["Fr", "1a", 0, 0, 0], ["As", "1b", 0, 0, 0.5], ["P", "2d", "1/3", "2/3", 0.3283], ["O", "2d", "1/3", "2/3", 0.1723], ["O", "6g", 0.0457, 0.3341, 0.3871]], "relaxed_in": "r²SCAN", "starting_structure": "a guess, made by putting other elements into another crystal's structure, with its cell estimated from like compounds, by learned potentials and a fit to DFT's volumes"}, "values": {"band_gap_eV": 5.43, "gap_type": "indirect", "valence_top_at": "A", "conduction_bottom_at": "Γ", "least_direct_gap_eV": 5.56, "least_direct_gap_at": "near k = (0, 0, 0.2)", "band_gap_with_spin_orbit_eV": 5.35, "least_direct_gap_with_spin_orbit_eV": 5.52}, "ground_state": {"method": "r²SCAN", "program": "dft", "energy_above_hull_meV_per_atom": 0, "band_gap_eV": 4.19, "band_gap_with_spin_orbit_eV": 4.14, "magnetic_order": "none"}, "run_times": {"this_property": ["HSE06 single point with band energies, 2 runs (12 atoms, 32 k-points): 10 s (bands at 1 k-point) and 20 s (bands at 2 k-points) on 16 vCPUs (Intel Xeon).", "HSE06+SOC single point with band energies (12 atoms, 32 k-points, bands at 1 k-point): 2.8 min on 32 vCPUs (Intel Xeon).", "Together these used 96 vCPU-minutes."]}}